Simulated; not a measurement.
{"series": "Thermal ALD from Ti(CH3)Cl3 and SiH3N(CH3)2", "what_changes": "the film or its face", "about": "These values are gathered from the members' own records, and the series may have further members that aren't given here. A pair of members is compared in the methods that have both. The methods disagree on it if two put it in opposite orders, each by more than any stated margin, and it's otherwise too close to tell if one is within that margin. Signs are counted likewise. A percentage is null where the mean size is within the margin. Agreement between methods doesn't show that they're right.", "quantities": [{"quantity": "the lowest temperature at which the precursor by itself goes on depositing its metal, or a carbide, nitride, oxide or phosphide of it, in K", "methods_and_checks": ["Our own mean-field simulations of thermal ALD on one face of the film, every 25 °C from 50 to 650 °C, with rate constants from plane-wave DFT: rev-vdW-DF2's structures and vibrations, and each functional's single points. Doses are 10 Pa of the precursor for 2 s and 100 Pa of each co-reactant for 10 s. optB88-vdW is close kin to rev-vdW-DF2, and RPBE has no dispersion, which can give a molecule a false barrier to landing. The model has only the film's own surface and buries free carbon only where a quantity says so, so it can miss the decomposition that ends a real window. It assumes that by-products never return, so that an uphill cycle can run, that a dose of Si or B limits itself, and that just one layer of a compound film can react in a cycle, and mixes freely. It also assumes that H and a co-reactant's own species don't crowd the precursor's, though in DFT's layers they do. Many windows rest on that, so a note gives rev-vdW-DF2's value with shared crowding where it differs. Each cycle has its own list of steps, whose choice can change a carbon-bearing precursor's growth hundreds of times, and decide whether there is any. A full layer can jam, since a step's products need their whole size in it, which can give a false lack of growth. Growth can be very sensitive to those sizes: making one residue 7% smaller cut one cycle's a hundredfold, and giving fragments that differ only in H their own sizes, in place of one, moved some onsets by over 200 K, in several functionals alike. Growth counts as the film's where it's near its composition, the precursor doesn't go on depositing with its residues, and no one foreign solid stays favoured, with over one atom a nm² of its foreign elements on the face, through all the doses (in unlimited growth, the precursor's) of the last cycle, or of most of the last ones where they swing. One usually is after some dose, so a real film may be impure. Growth doesn't count as self-limited where a longer dose of the precursor, or of a co-reactant with Al or Zn, was found to raise the deposit steeply, to several layers. All four functionals put every checked deposition from a halide, a carbonyl or RuO4 too far uphill, by about half of its enthalpy's mean size, so a lack of growth, or etching, may be false even where they agree. This model missed our pass mark against published processes (70% of each outcome right, and temperatures within 50 K, better than guessing their median and 75% in order). So did an earlier version, whose cases guided its changes. It ran at its own doses, on flat faces, and is fitted to no case, but wasn't built blind to any. Growth counted, self-limited or not, at any temperature that the paper tried, unless one foreign solid stayed favoured. The figures are rev-vdW-DF2's. Its new cases are too few for a pass. Of 6 processes that grew the metal, it grew it in 3, but all of those are just old cases with one more dose. In 6 that grew an oxide or a nitride, it grew no metal, but nothing else either. For 7 precursors, its temperatures of decomposition were a mean 219 K from the published ones (42% of the absolute temperature; +162 K with its sign), or 120 K (23%; +40 K) if their carbon can become graphite, against 85 K for guessing their median. Many of the published ones are only upper bounds, and one is disputed. On the old cases, which are no test of the changes, it grew the metal in 19 of the 24 that did (RPBE in 4, and rev-vdW-DF2 in 2 if every adsorbate crowds every other), and wrongly in 3 of the 11 that didn't. It was off by 78 K (16%; +58 K) in 18 lowest reported temperatures of growth, against 47 K for guessing, and by 267 K (50%; +255 K) in 8 of decomposition, or 126 K (24%; +37 K) with graphite, against 86 K. Temperatures outside 50 to 650 °C count as those ends, and without graphite 9 of the 15 precursors didn't decompose below 650 °C. Most of the processes that grew the metal burn the ligands of Ru, Rh or Ir, and none confirms the model's growth from a chloride, or of a silicide or an aluminide. The model also missed our pass mark on published processes for Co, Cu, Ni, Pt, W and four nitrides, with no silicide or aluminide among them. They were listed beforehand, but the model was then changed after runs on closely related cycles, and a few weren't calculated. In rev-vdW-DF2 it grew the metal in 13 of 15 that did (7 if every adsorbate crowds every other, and 4 in RPBE), though two of those were only a Cu precursor's own decomposition. The count stayed at 13 until more of nitrogen's steps were added, which made it 14, but that came after these results had been seen, so the gain is no test. It grew the metal in just 2 of 12 more that had been set aside as poorer tests. It grew a conducting nitride in 2 of 10 that did, and only from 450 °C. Of 28 that gave an oxide, another nitride or nothing, it wrongly grew the conductor in 11 (4 with that crowding), and nothing in 14. With O₂ or O₃ as the only co-reactant, all 12 processes of Co, Cu, Ni and W really gave oxides, but it gave the metal in 7. It was off by a mean 122 K (23% of the absolute temperature; +89 K with its sign) in 11 lowest reported temperatures of growth, most of all on the nitrides, against 79 K for guessing their median. In 11 temperatures of decomposition, many only bounds and none on Cu or Ni, it was off by 264 K (51%; +264 K), or 135 K (26%; +84 K) with graphite, against 66 K. Those figures count as 650 °C the 2 that didn't grow below that, and the 7 that didn't decompose (1 with graphite)."], "members": [{"member": "C49-TiSi₂(021)", "note": "No temperature can be given in rev-vdW-DF2, r²SCAN+rVV10, optB88-vdW and RPBE. With shared crowding, 598 K. The precursor's carbon has no sink in the model's main runs, so any that stays shuts the face, and limits the growth by assumption. A lack of deposition by the precursor alone, or a window's upper end, is therefore no sign that it's stable. In the other limit, if its carbon can also become graphite with no barrier, which may be too easy, the precursor alone first goes on depositing at 200 °C in rev-vdW-DF2. Only bare C atoms and chains become graphite, so any other fragments can jam the face, and delay that by over 100 K. In optB88-vdW the equations couldn't be integrated at some temperatures up to 400 °C, which count as giving no growth. Near or below the simulated amounts of CHC*, DFT's layers rebuild the face or react, so their saturation is unsure, and a real face may go on reacting."}, {"member": "C54-TiSi₂(111)", "note": "No temperature can be given in rev-vdW-DF2, r²SCAN+rVV10, optB88-vdW and RPBE. The precursor's carbon has no sink in the model's main runs, so any that stays shuts the face, and limits the growth by assumption. A lack of deposition by the precursor alone, or a window's upper end, is therefore no sign that it's stable. In the other limit, if its carbon can also become graphite with no barrier, which may be too easy, the precursor alone first goes on depositing at 200 °C in rev-vdW-DF2. Only bare C atoms and chains become graphite, so any other fragments can jam the face, and delay that by over 100 K. Near or below the simulated amounts of C*, DFT's layers rebuild the face or react, so their saturation is unsure, and a real face may go on reacting."}, {"member": "C54-TiSi₂(131)", "note": "No temperature can be given in rev-vdW-DF2 and r²SCAN+rVV10. With shared crowding, 523 K. Any metal from the precursor by itself grows at this compound face's rates, though it would soon cover the face, so such growth may be false. The precursor's carbon has no sink in the model's main runs, so any that stays shuts the face, and limits the growth by assumption. A lack of deposition by the precursor alone, or a window's upper end, is therefore no sign that it's stable. In the other limit, if its carbon can also become graphite with no barrier, which may be too easy, the precursor alone first goes on depositing at 275 °C in rev-vdW-DF2. Only bare C atoms and chains become graphite, so any other fragments can jam the face, and delay that by over 100 K. TiCl3 leaves as fast as its vapour pressure in the model allows at 200 to 225 °C in r²SCAN+rVV10; 225 to 250 °C in optB88-vdW. That rate is an upper bound, and the pressure can be several powers of ten off, so any etching, onset or end of growth there is unsure.", "optB88-vdW": 573.0, "RPBE": 598.0}, {"member": "Ti₅Si₃(0001)", "note": "With shared crowding, 548 K. Any metal from the precursor by itself grows at this compound face's rates, though it would soon cover the face, so such growth may be false. The precursor's carbon has no sink in the model's main runs, so any that stays shuts the face, and limits the growth by assumption. A lack of deposition by the precursor alone, or a window's upper end, is therefore no sign that it's stable. In the other limit, if its carbon can also become graphite with no barrier, which may be too easy, the precursor alone first goes on depositing at 425 °C in rev-vdW-DF2. Only bare C atoms and chains become graphite, so any other fragments can jam the face, and delay that by over 100 K. TiCl3 leaves as fast as its vapour pressure in the model allows at 200 °C in r²SCAN+rVV10. That rate is an upper bound, and the pressure can be several powers of ten off, so any etching, onset or end of growth there is unsure. Near or below the simulated amounts of C*, DFT's layers rebuild the face or react, so their saturation is unsure, and a real face may go on reacting.", "rev-vdW-DF2": 798.0, "r²SCAN+rVV10": 773.0, "optB88-vdW": 648.0, "RPBE": 598.0}], "agreement": {"margin": 25.0, "all methods but RPBE": {"on_each_member's_sign": {"agree": 1, "disagree": 0}, "on_each_pair's_order": {"agree": 0, "disagree": 0}}, "all methods": {"on_each_member's_sign": {"agree": 2, "disagree": 0}, "on_each_pair's_order": {"agree": 0, "disagree": 0, "too_close_to_tell": 1}}, "RPBE against optB88-vdW": {"on_each_member's_sign": {"agree": 2, "disagree": 0}, "on_each_pair's_order": {"agree": 0, "disagree": 0, "too_close_to_tell": 1}, "mean_difference": -12.5, "mean_absolute_difference_as_percent_of_the_mean_size": 6.1, "mean_absolute_difference_in_changes_between_members_as_percent_of_their_mean_size": 100.0}}}, {"quantity": "the lowest temperature at which one dose of the precursor by itself leaves a C atom a nm² in broken ligands, in K", "methods_and_checks": ["Our own mean-field simulations of thermal ALD on one face of the film, every 25 °C from 50 to 650 °C, with rate constants from plane-wave DFT: rev-vdW-DF2's structures and vibrations, and each functional's single points. Doses are 10 Pa of the precursor for 2 s and 100 Pa of each co-reactant for 10 s. optB88-vdW is close kin to rev-vdW-DF2, and RPBE has no dispersion, which can give a molecule a false barrier to landing. The model has only the film's own surface and buries free carbon only where a quantity says so, so it can miss the decomposition that ends a real window. It assumes that by-products never return, so that an uphill cycle can run, that a dose of Si or B limits itself, and that just one layer of a compound film can react in a cycle, and mixes freely. It also assumes that H and a co-reactant's own species don't crowd the precursor's, though in DFT's layers they do. Many windows rest on that, so a note gives rev-vdW-DF2's value with shared crowding where it differs. Each cycle has its own list of steps, whose choice can change a carbon-bearing precursor's growth hundreds of times, and decide whether there is any. A full layer can jam, since a step's products need their whole size in it, which can give a false lack of growth. Growth can be very sensitive to those sizes: making one residue 7% smaller cut one cycle's a hundredfold, and giving fragments that differ only in H their own sizes, in place of one, moved some onsets by over 200 K, in several functionals alike. Growth counts as the film's where it's near its composition, the precursor doesn't go on depositing with its residues, and no one foreign solid stays favoured, with over one atom a nm² of its foreign elements on the face, through all the doses (in unlimited growth, the precursor's) of the last cycle, or of most of the last ones where they swing. One usually is after some dose, so a real film may be impure. Growth doesn't count as self-limited where a longer dose of the precursor, or of a co-reactant with Al or Zn, was found to raise the deposit steeply, to several layers. All four functionals put every checked deposition from a halide, a carbonyl or RuO4 too far uphill, by about half of its enthalpy's mean size, so a lack of growth, or etching, may be false even where they agree. This model missed our pass mark against published processes (70% of each outcome right, and temperatures within 50 K, better than guessing their median and 75% in order). So did an earlier version, whose cases guided its changes. It ran at its own doses, on flat faces, and is fitted to no case, but wasn't built blind to any. Growth counted, self-limited or not, at any temperature that the paper tried, unless one foreign solid stayed favoured. The figures are rev-vdW-DF2's. Its new cases are too few for a pass. Of 6 processes that grew the metal, it grew it in 3, but all of those are just old cases with one more dose. In 6 that grew an oxide or a nitride, it grew no metal, but nothing else either. For 7 precursors, its temperatures of decomposition were a mean 219 K from the published ones (42% of the absolute temperature; +162 K with its sign), or 120 K (23%; +40 K) if their carbon can become graphite, against 85 K for guessing their median. Many of the published ones are only upper bounds, and one is disputed. On the old cases, which are no test of the changes, it grew the metal in 19 of the 24 that did (RPBE in 4, and rev-vdW-DF2 in 2 if every adsorbate crowds every other), and wrongly in 3 of the 11 that didn't. It was off by 78 K (16%; +58 K) in 18 lowest reported temperatures of growth, against 47 K for guessing, and by 267 K (50%; +255 K) in 8 of decomposition, or 126 K (24%; +37 K) with graphite, against 86 K. Temperatures outside 50 to 650 °C count as those ends, and without graphite 9 of the 15 precursors didn't decompose below 650 °C. Most of the processes that grew the metal burn the ligands of Ru, Rh or Ir, and none confirms the model's growth from a chloride, or of a silicide or an aluminide. The model also missed our pass mark on published processes for Co, Cu, Ni, Pt, W and four nitrides, with no silicide or aluminide among them. They were listed beforehand, but the model was then changed after runs on closely related cycles, and a few weren't calculated. In rev-vdW-DF2 it grew the metal in 13 of 15 that did (7 if every adsorbate crowds every other, and 4 in RPBE), though two of those were only a Cu precursor's own decomposition. The count stayed at 13 until more of nitrogen's steps were added, which made it 14, but that came after these results had been seen, so the gain is no test. It grew the metal in just 2 of 12 more that had been set aside as poorer tests. It grew a conducting nitride in 2 of 10 that did, and only from 450 °C. Of 28 that gave an oxide, another nitride or nothing, it wrongly grew the conductor in 11 (4 with that crowding), and nothing in 14. With O₂ or O₃ as the only co-reactant, all 12 processes of Co, Cu, Ni and W really gave oxides, but it gave the metal in 7. It was off by a mean 122 K (23% of the absolute temperature; +89 K with its sign) in 11 lowest reported temperatures of growth, most of all on the nitrides, against 79 K for guessing their median. In 11 temperatures of decomposition, many only bounds and none on Cu or Ni, it was off by 264 K (51%; +264 K), or 135 K (26%; +84 K) with graphite, against 66 K. Those figures count as 650 °C the 2 that didn't grow below that, and the 7 that didn't decompose (1 with graphite)."], "members": [{"member": "C49-TiSi₂(021)", "note": "None up to 923 K in RPBE. Perhaps lower in rev-vdW-DF2, r²SCAN+rVV10 and optB88-vdW. With shared crowding, 473 K. The precursor's carbon has no sink in the model's main runs, so any that stays shuts the face, and limits the growth by assumption. A lack of deposition by the precursor alone, or a window's upper end, is therefore no sign that it's stable. In the other limit, if its carbon can also become graphite with no barrier, which may be too easy, the precursor alone first goes on depositing at 200 °C in rev-vdW-DF2. Only bare C atoms and chains become graphite, so any other fragments can jam the face, and delay that by over 100 K. In optB88-vdW the equations couldn't be integrated at some temperatures up to 400 °C, which count as giving no growth. Near or below the simulated amounts of CHC*, DFT's layers rebuild the face or react, so their saturation is unsure, and a real face may go on reacting.", "rev-vdW-DF2": 323.0, "r²SCAN+rVV10": 323.0, "optB88-vdW": 323.0}, {"member": "C54-TiSi₂(111)", "note": "None up to 923 K in RPBE. Perhaps lower in rev-vdW-DF2, r²SCAN+rVV10 and optB88-vdW. The precursor's carbon has no sink in the model's main runs, so any that stays shuts the face, and limits the growth by assumption. A lack of deposition by the precursor alone, or a window's upper end, is therefore no sign that it's stable. In the other limit, if its carbon can also become graphite with no barrier, which may be too easy, the precursor alone first goes on depositing at 200 °C in rev-vdW-DF2. Only bare C atoms and chains become graphite, so any other fragments can jam the face, and delay that by over 100 K. Near or below the simulated amounts of C*, DFT's layers rebuild the face or react, so their saturation is unsure, and a real face may go on reacting.", "rev-vdW-DF2": 323.0, "r²SCAN+rVV10": 323.0, "optB88-vdW": 323.0}, {"member": "C54-TiSi₂(131)", "note": "Perhaps lower in rev-vdW-DF2, r²SCAN+rVV10, optB88-vdW and RPBE. Any metal from the precursor by itself grows at this compound face's rates, though it would soon cover the face, so such growth may be false. The precursor's carbon has no sink in the model's main runs, so any that stays shuts the face, and limits the growth by assumption. A lack of deposition by the precursor alone, or a window's upper end, is therefore no sign that it's stable. In the other limit, if its carbon can also become graphite with no barrier, which may be too easy, the precursor alone first goes on depositing at 275 °C in rev-vdW-DF2. Only bare C atoms and chains become graphite, so any other fragments can jam the face, and delay that by over 100 K. TiCl3 leaves as fast as its vapour pressure in the model allows at 200 to 225 °C in r²SCAN+rVV10; 225 to 250 °C in optB88-vdW. That rate is an upper bound, and the pressure can be several powers of ten off, so any etching, onset or end of growth there is unsure.", "rev-vdW-DF2": 323.0, "r²SCAN+rVV10": 323.0, "optB88-vdW": 323.0, "RPBE": 323.0}, {"member": "Ti₅Si₃(0001)", "note": "Perhaps lower in rev-vdW-DF2, r²SCAN+rVV10, optB88-vdW and RPBE. Any metal from the precursor by itself grows at this compound face's rates, though it would soon cover the face, so such growth may be false. The precursor's carbon has no sink in the model's main runs, so any that stays shuts the face, and limits the growth by assumption. A lack of deposition by the precursor alone, or a window's upper end, is therefore no sign that it's stable. In the other limit, if its carbon can also become graphite with no barrier, which may be too easy, the precursor alone first goes on depositing at 425 °C in rev-vdW-DF2. Only bare C atoms and chains become graphite, so any other fragments can jam the face, and delay that by over 100 K. TiCl3 leaves as fast as its vapour pressure in the model allows at 200 °C in r²SCAN+rVV10. That rate is an upper bound, and the pressure can be several powers of ten off, so any etching, onset or end of growth there is unsure. Near or below the simulated amounts of C*, DFT's layers rebuild the face or react, so their saturation is unsure, and a real face may go on reacting.", "rev-vdW-DF2": 323.0, "r²SCAN+rVV10": 323.0, "optB88-vdW": 323.0, "RPBE": 323.0}], "agreement": {"margin": 25.0, "all methods but RPBE": {"on_each_member's_sign": {"agree": 4, "disagree": 0}, "on_each_pair's_order": {"agree": 0, "disagree": 0, "too_close_to_tell": 6}}, "all methods": {"on_each_member's_sign": {"agree": 4, "disagree": 0}, "on_each_pair's_order": {"agree": 0, "disagree": 0, "too_close_to_tell": 6}}, "r²SCAN+rVV10 against rev-vdW-DF2": {"on_each_member's_sign": {"agree": 4, "disagree": 0}, "on_each_pair's_order": {"agree": 0, "disagree": 0, "too_close_to_tell": 6}, "mean_difference": 0.0, "mean_absolute_difference_as_percent_of_the_mean_size": 0.0, "mean_absolute_difference_in_changes_between_members_as_percent_of_their_mean_size": null}, "optB88-vdW against rev-vdW-DF2": {"on_each_member's_sign": {"agree": 4, "disagree": 0}, "on_each_pair's_order": {"agree": 0, "disagree": 0, "too_close_to_tell": 6}, "mean_difference": 0.0, "mean_absolute_difference_as_percent_of_the_mean_size": 0.0, "mean_absolute_difference_in_changes_between_members_as_percent_of_their_mean_size": null}, "RPBE against rev-vdW-DF2": {"on_each_member's_sign": {"agree": 2, "disagree": 0}, "on_each_pair's_order": {"agree": 0, "disagree": 0, "too_close_to_tell": 1}, "mean_difference": 0.0, "mean_absolute_difference_as_percent_of_the_mean_size": 0.0, "mean_absolute_difference_in_changes_between_members_as_percent_of_their_mean_size": null}}}, {"quantity": "the lowest temperature at which the precursor by itself goes on depositing if its carbon can also become graphite with no barrier, in K", "methods_and_checks": ["Our own mean-field simulations of thermal ALD on one face of the film, every 25 °C from 50 to 650 °C, with rate constants from plane-wave DFT: rev-vdW-DF2's structures and vibrations, and each functional's single points. Doses are 10 Pa of the precursor for 2 s and 100 Pa of each co-reactant for 10 s. optB88-vdW is close kin to rev-vdW-DF2, and RPBE has no dispersion, which can give a molecule a false barrier to landing. The model has only the film's own surface and buries free carbon only where a quantity says so, so it can miss the decomposition that ends a real window. It assumes that by-products never return, so that an uphill cycle can run, that a dose of Si or B limits itself, and that just one layer of a compound film can react in a cycle, and mixes freely. It also assumes that H and a co-reactant's own species don't crowd the precursor's, though in DFT's layers they do. Many windows rest on that, so a note gives rev-vdW-DF2's value with shared crowding where it differs. Each cycle has its own list of steps, whose choice can change a carbon-bearing precursor's growth hundreds of times, and decide whether there is any. A full layer can jam, since a step's products need their whole size in it, which can give a false lack of growth. Growth can be very sensitive to those sizes: making one residue 7% smaller cut one cycle's a hundredfold, and giving fragments that differ only in H their own sizes, in place of one, moved some onsets by over 200 K, in several functionals alike. Growth counts as the film's where it's near its composition, the precursor doesn't go on depositing with its residues, and no one foreign solid stays favoured, with over one atom a nm² of its foreign elements on the face, through all the doses (in unlimited growth, the precursor's) of the last cycle, or of most of the last ones where they swing. One usually is after some dose, so a real film may be impure. Growth doesn't count as self-limited where a longer dose of the precursor, or of a co-reactant with Al or Zn, was found to raise the deposit steeply, to several layers. All four functionals put every checked deposition from a halide, a carbonyl or RuO4 too far uphill, by about half of its enthalpy's mean size, so a lack of growth, or etching, may be false even where they agree. This model missed our pass mark against published processes (70% of each outcome right, and temperatures within 50 K, better than guessing their median and 75% in order). So did an earlier version, whose cases guided its changes. It ran at its own doses, on flat faces, and is fitted to no case, but wasn't built blind to any. Growth counted, self-limited or not, at any temperature that the paper tried, unless one foreign solid stayed favoured. The figures are rev-vdW-DF2's. Its new cases are too few for a pass. Of 6 processes that grew the metal, it grew it in 3, but all of those are just old cases with one more dose. In 6 that grew an oxide or a nitride, it grew no metal, but nothing else either. For 7 precursors, its temperatures of decomposition were a mean 219 K from the published ones (42% of the absolute temperature; +162 K with its sign), or 120 K (23%; +40 K) if their carbon can become graphite, against 85 K for guessing their median. Many of the published ones are only upper bounds, and one is disputed. On the old cases, which are no test of the changes, it grew the metal in 19 of the 24 that did (RPBE in 4, and rev-vdW-DF2 in 2 if every adsorbate crowds every other), and wrongly in 3 of the 11 that didn't. It was off by 78 K (16%; +58 K) in 18 lowest reported temperatures of growth, against 47 K for guessing, and by 267 K (50%; +255 K) in 8 of decomposition, or 126 K (24%; +37 K) with graphite, against 86 K. Temperatures outside 50 to 650 °C count as those ends, and without graphite 9 of the 15 precursors didn't decompose below 650 °C. Most of the processes that grew the metal burn the ligands of Ru, Rh or Ir, and none confirms the model's growth from a chloride, or of a silicide or an aluminide. The model also missed our pass mark on published processes for Co, Cu, Ni, Pt, W and four nitrides, with no silicide or aluminide among them. They were listed beforehand, but the model was then changed after runs on closely related cycles, and a few weren't calculated. In rev-vdW-DF2 it grew the metal in 13 of 15 that did (7 if every adsorbate crowds every other, and 4 in RPBE), though two of those were only a Cu precursor's own decomposition. The count stayed at 13 until more of nitrogen's steps were added, which made it 14, but that came after these results had been seen, so the gain is no test. It grew the metal in just 2 of 12 more that had been set aside as poorer tests. It grew a conducting nitride in 2 of 10 that did, and only from 450 °C. Of 28 that gave an oxide, another nitride or nothing, it wrongly grew the conductor in 11 (4 with that crowding), and nothing in 14. With O₂ or O₃ as the only co-reactant, all 12 processes of Co, Cu, Ni and W really gave oxides, but it gave the metal in 7. It was off by a mean 122 K (23% of the absolute temperature; +89 K with its sign) in 11 lowest reported temperatures of growth, most of all on the nitrides, against 79 K for guessing their median. In 11 temperatures of decomposition, many only bounds and none on Cu or Ni, it was off by 264 K (51%; +264 K), or 135 K (26%; +84 K) with graphite, against 66 K. Those figures count as 650 °C the 2 that didn't grow below that, and the 7 that didn't decompose (1 with graphite)."], "members": [{"member": "C49-TiSi₂(021)", "note": "No temperature can be given in RPBE. With shared crowding, 498 K. The precursor's carbon has no sink in the model's main runs, so any that stays shuts the face, and limits the growth by assumption. A lack of deposition by the precursor alone, or a window's upper end, is therefore no sign that it's stable. In the other limit, if its carbon can also become graphite with no barrier, which may be too easy, the precursor alone first goes on depositing at 200 °C in rev-vdW-DF2. Only bare C atoms and chains become graphite, so any other fragments can jam the face, and delay that by over 100 K. In optB88-vdW the equations couldn't be integrated at some temperatures up to 400 °C, which count as giving no growth. Near or below the simulated amounts of CHC*, DFT's layers rebuild the face or react, so their saturation is unsure, and a real face may go on reacting.", "rev-vdW-DF2": 473.0, "r²SCAN+rVV10": 523.0, "optB88-vdW": 473.0}, {"member": "C54-TiSi₂(111)", "note": "No temperature can be given in RPBE. The precursor's carbon has no sink in the model's main runs, so any that stays shuts the face, and limits the growth by assumption. A lack of deposition by the precursor alone, or a window's upper end, is therefore no sign that it's stable. In the other limit, if its carbon can also become graphite with no barrier, which may be too easy, the precursor alone first goes on depositing at 200 °C in rev-vdW-DF2. Only bare C atoms and chains become graphite, so any other fragments can jam the face, and delay that by over 100 K. Near or below the simulated amounts of C*, DFT's layers rebuild the face or react, so their saturation is unsure, and a real face may go on reacting.", "rev-vdW-DF2": 473.0, "r²SCAN+rVV10": 523.0, "optB88-vdW": 473.0}, {"member": "C54-TiSi₂(131)", "note": "With shared crowding, 498 K. Any metal from the precursor by itself grows at this compound face's rates, though it would soon cover the face, so such growth may be false. The precursor's carbon has no sink in the model's main runs, so any that stays shuts the face, and limits the growth by assumption. A lack of deposition by the precursor alone, or a window's upper end, is therefore no sign that it's stable. In the other limit, if its carbon can also become graphite with no barrier, which may be too easy, the precursor alone first goes on depositing at 275 °C in rev-vdW-DF2. Only bare C atoms and chains become graphite, so any other fragments can jam the face, and delay that by over 100 K. TiCl3 leaves as fast as its vapour pressure in the model allows at 200 to 225 °C in r²SCAN+rVV10; 225 to 250 °C in optB88-vdW. That rate is an upper bound, and the pressure can be several powers of ten off, so any etching, onset or end of growth there is unsure.", "rev-vdW-DF2": 548.0, "r²SCAN+rVV10": 548.0, "optB88-vdW": 548.0, "RPBE": 598.0}, {"member": "Ti₅Si₃(0001)", "note": "With shared crowding, 548 K. Any metal from the precursor by itself grows at this compound face's rates, though it would soon cover the face, so such growth may be false. The precursor's carbon has no sink in the model's main runs, so any that stays shuts the face, and limits the growth by assumption. A lack of deposition by the precursor alone, or a window's upper end, is therefore no sign that it's stable. In the other limit, if its carbon can also become graphite with no barrier, which may be too easy, the precursor alone first goes on depositing at 425 °C in rev-vdW-DF2. Only bare C atoms and chains become graphite, so any other fragments can jam the face, and delay that by over 100 K. TiCl3 leaves as fast as its vapour pressure in the model allows at 200 °C in r²SCAN+rVV10. That rate is an upper bound, and the pressure can be several powers of ten off, so any etching, onset or end of growth there is unsure. Near or below the simulated amounts of C*, DFT's layers rebuild the face or react, so their saturation is unsure, and a real face may go on reacting.", "rev-vdW-DF2": 698.0, "r²SCAN+rVV10": 723.0, "optB88-vdW": 648.0, "RPBE": 598.0}], "agreement": {"margin": 25.0, "all methods but RPBE": {"on_each_member's_sign": {"agree": 4, "disagree": 0}, "on_each_pair's_order": {"agree": 3, "disagree": 0, "too_close_to_tell": 3}}, "all methods": {"on_each_member's_sign": {"agree": 4, "disagree": 0}, "on_each_pair's_order": {"agree": 2, "disagree": 0, "too_close_to_tell": 4}}, "r²SCAN+rVV10 against rev-vdW-DF2": {"on_each_member's_sign": {"agree": 4, "disagree": 0}, "on_each_pair's_order": {"agree": 3, "disagree": 0, "too_close_to_tell": 3}, "mean_difference": 31.2, "mean_absolute_difference_as_percent_of_the_mean_size": 5.7, "mean_absolute_difference_in_changes_between_members_as_percent_of_their_mean_size": 23.3}, "optB88-vdW against rev-vdW-DF2": {"on_each_member's_sign": {"agree": 4, "disagree": 0}, "on_each_pair's_order": {"agree": 5, "disagree": 0, "too_close_to_tell": 1}, "mean_difference": -12.5, "mean_absolute_difference_as_percent_of_the_mean_size": 2.3, "mean_absolute_difference_in_changes_between_members_as_percent_of_their_mean_size": 20.0}, "RPBE against rev-vdW-DF2": {"on_each_member's_sign": {"agree": 2, "disagree": 0}, "on_each_pair's_order": {"agree": 0, "disagree": 0, "too_close_to_tell": 1}, "mean_difference": -25.0, "mean_absolute_difference_as_percent_of_the_mean_size": 12.0, "mean_absolute_difference_in_changes_between_members_as_percent_of_their_mean_size": 100.0}}}, {"quantity": "the width of the film's window of self-limited growth up to 400 °C, in K (25 for each temperature in it)", "methods_and_checks": ["Our own mean-field simulations of thermal ALD on one face of the film, every 25 °C from 50 to 650 °C, with rate constants from plane-wave DFT: rev-vdW-DF2's structures and vibrations, and each functional's single points. Doses are 10 Pa of the precursor for 2 s and 100 Pa of each co-reactant for 10 s. optB88-vdW is close kin to rev-vdW-DF2, and RPBE has no dispersion, which can give a molecule a false barrier to landing. The model has only the film's own surface and buries free carbon only where a quantity says so, so it can miss the decomposition that ends a real window. It assumes that by-products never return, so that an uphill cycle can run, that a dose of Si or B limits itself, and that just one layer of a compound film can react in a cycle, and mixes freely. It also assumes that H and a co-reactant's own species don't crowd the precursor's, though in DFT's layers they do. Many windows rest on that, so a note gives rev-vdW-DF2's value with shared crowding where it differs. Each cycle has its own list of steps, whose choice can change a carbon-bearing precursor's growth hundreds of times, and decide whether there is any. A full layer can jam, since a step's products need their whole size in it, which can give a false lack of growth. Growth can be very sensitive to those sizes: making one residue 7% smaller cut one cycle's a hundredfold, and giving fragments that differ only in H their own sizes, in place of one, moved some onsets by over 200 K, in several functionals alike. Growth counts as the film's where it's near its composition, the precursor doesn't go on depositing with its residues, and no one foreign solid stays favoured, with over one atom a nm² of its foreign elements on the face, through all the doses (in unlimited growth, the precursor's) of the last cycle, or of most of the last ones where they swing. One usually is after some dose, so a real film may be impure. Growth doesn't count as self-limited where a longer dose of the precursor, or of a co-reactant with Al or Zn, was found to raise the deposit steeply, to several layers. All four functionals put every checked deposition from a halide, a carbonyl or RuO4 too far uphill, by about half of its enthalpy's mean size, so a lack of growth, or etching, may be false even where they agree. This model missed our pass mark against published processes (70% of each outcome right, and temperatures within 50 K, better than guessing their median and 75% in order). So did an earlier version, whose cases guided its changes. It ran at its own doses, on flat faces, and is fitted to no case, but wasn't built blind to any. Growth counted, self-limited or not, at any temperature that the paper tried, unless one foreign solid stayed favoured. The figures are rev-vdW-DF2's. Its new cases are too few for a pass. Of 6 processes that grew the metal, it grew it in 3, but all of those are just old cases with one more dose. In 6 that grew an oxide or a nitride, it grew no metal, but nothing else either. For 7 precursors, its temperatures of decomposition were a mean 219 K from the published ones (42% of the absolute temperature; +162 K with its sign), or 120 K (23%; +40 K) if their carbon can become graphite, against 85 K for guessing their median. Many of the published ones are only upper bounds, and one is disputed. On the old cases, which are no test of the changes, it grew the metal in 19 of the 24 that did (RPBE in 4, and rev-vdW-DF2 in 2 if every adsorbate crowds every other), and wrongly in 3 of the 11 that didn't. It was off by 78 K (16%; +58 K) in 18 lowest reported temperatures of growth, against 47 K for guessing, and by 267 K (50%; +255 K) in 8 of decomposition, or 126 K (24%; +37 K) with graphite, against 86 K. Temperatures outside 50 to 650 °C count as those ends, and without graphite 9 of the 15 precursors didn't decompose below 650 °C. Most of the processes that grew the metal burn the ligands of Ru, Rh or Ir, and none confirms the model's growth from a chloride, or of a silicide or an aluminide. The model also missed our pass mark on published processes for Co, Cu, Ni, Pt, W and four nitrides, with no silicide or aluminide among them. They were listed beforehand, but the model was then changed after runs on closely related cycles, and a few weren't calculated. In rev-vdW-DF2 it grew the metal in 13 of 15 that did (7 if every adsorbate crowds every other, and 4 in RPBE), though two of those were only a Cu precursor's own decomposition. The count stayed at 13 until more of nitrogen's steps were added, which made it 14, but that came after these results had been seen, so the gain is no test. It grew the metal in just 2 of 12 more that had been set aside as poorer tests. It grew a conducting nitride in 2 of 10 that did, and only from 450 °C. Of 28 that gave an oxide, another nitride or nothing, it wrongly grew the conductor in 11 (4 with that crowding), and nothing in 14. With O₂ or O₃ as the only co-reactant, all 12 processes of Co, Cu, Ni and W really gave oxides, but it gave the metal in 7. It was off by a mean 122 K (23% of the absolute temperature; +89 K with its sign) in 11 lowest reported temperatures of growth, most of all on the nitrides, against 79 K for guessing their median. In 11 temperatures of decomposition, many only bounds and none on Cu or Ni, it was off by 264 K (51%; +264 K), or 135 K (26%; +84 K) with graphite, against 66 K. Those figures count as 650 °C the 2 that didn't grow below that, and the 7 that didn't decompose (1 with graphite)."], "members": [{"member": "C49-TiSi₂(021)", "note": "The precursor's carbon has no sink in the model's main runs, so any that stays shuts the face, and limits the growth by assumption. A lack of deposition by the precursor alone, or a window's upper end, is therefore no sign that it's stable. In the other limit, if its carbon can also become graphite with no barrier, which may be too easy, the precursor alone first goes on depositing at 200 °C in rev-vdW-DF2. Only bare C atoms and chains become graphite, so any other fragments can jam the face, and delay that by over 100 K. In optB88-vdW the equations couldn't be integrated at some temperatures up to 400 °C, which count as giving no growth. Near or below the simulated amounts of CHC*, DFT's layers rebuild the face or react, so their saturation is unsure, and a real face may go on reacting.", "rev-vdW-DF2": 0.0, "r²SCAN+rVV10": 0.0, "optB88-vdW": 0.0, "RPBE": 0.0}, {"member": "C54-TiSi₂(111)", "note": "The precursor's carbon has no sink in the model's main runs, so any that stays shuts the face, and limits the growth by assumption. A lack of deposition by the precursor alone, or a window's upper end, is therefore no sign that it's stable. In the other limit, if its carbon can also become graphite with no barrier, which may be too easy, the precursor alone first goes on depositing at 200 °C in rev-vdW-DF2. Only bare C atoms and chains become graphite, so any other fragments can jam the face, and delay that by over 100 K. Near or below the simulated amounts of C* and Si*, DFT's layers rebuild the face or react, so their saturation is unsure, and a real face may go on reacting.", "rev-vdW-DF2": 0.0, "r²SCAN+rVV10": 0.0, "optB88-vdW": 0.0, "RPBE": 0.0}, {"member": "C54-TiSi₂(131)", "note": "Any metal from the precursor by itself grows at this compound face's rates, though it would soon cover the face, so such growth may be false. The precursor's carbon has no sink in the model's main runs, so any that stays shuts the face, and limits the growth by assumption. A lack of deposition by the precursor alone, or a window's upper end, is therefore no sign that it's stable. In the other limit, if its carbon can also become graphite with no barrier, which may be too easy, the precursor alone first goes on depositing at 275 °C in rev-vdW-DF2. Only bare C atoms and chains become graphite, so any other fragments can jam the face, and delay that by over 100 K. TiCl3 leaves as fast as its vapour pressure in the model allows at 175 °C in rev-vdW-DF2; 200 to 225 °C in r²SCAN+rVV10; 225 to 250 °C in optB88-vdW. That rate is an upper bound, and the pressure can be several powers of ten off, so any etching, onset or end of growth there is unsure. Near or below the simulated amounts of Si*, DFT's layers rebuild the face or react, so their saturation is unsure, and a real face may go on reacting.", "rev-vdW-DF2": 0.0, "r²SCAN+rVV10": 0.0, "optB88-vdW": 0.0, "RPBE": 0.0}, {"member": "Ti₅Si₃(0001)", "note": "Any metal from the precursor by itself grows at this compound face's rates, though it would soon cover the face, so such growth may be false. The precursor's carbon has no sink in the model's main runs, so any that stays shuts the face, and limits the growth by assumption. A lack of deposition by the precursor alone, or a window's upper end, is therefore no sign that it's stable. In the other limit, if its carbon can also become graphite with no barrier, which may be too easy, the precursor alone first goes on depositing at 425 °C in rev-vdW-DF2. Only bare C atoms and chains become graphite, so any other fragments can jam the face, and delay that by over 100 K. TiCl3 leaves as fast as its vapour pressure in the model allows at 200 °C in r²SCAN+rVV10. That rate is an upper bound, and the pressure can be several powers of ten off, so any etching, onset or end of growth there is unsure. Near or below the simulated amounts of C*, DFT's layers rebuild the face or react, so their saturation is unsure, and a real face may go on reacting.", "rev-vdW-DF2": 0.0, "r²SCAN+rVV10": 0.0, "optB88-vdW": 0.0}]}]}